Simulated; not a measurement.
{"material": "P6₃/mmc Hf(10-10) on I4/mmm Ca₄As₂O(001)", "family": "metals on semiconductors and insulators", "design": {"substrate": "Ca4As2O", "film": "Hf", "fit": 1}, "method": "One abrupt interface between two stoichiometric slabs in vacuum, at 0 K, with the film strained to the substrate. Indices are on the axes of each space group's standard setting. Each crystal was relaxed beforehand in r²SCAN+rVV10 in VASP. The learned potential PET-MAD ranked its faces and endings, and with D3 chose the arrangement, and but for magnetic metals and some other magnets set the film's thinning and inner displacements and each slab's far face, which DFT holds as they are. r²SCAN+rVV10 in our DFT code (PAW, 480 eV, dipole correction) relaxed up to 6 Å on each side of the interface, and the same atoms of each slab alone, for up to three pairs of endings. The values are those of the pair with the highest work of separation less the cost of its two cuts, which is the potential's less what the bare slabs gain in DFT. Band edges are those of the unstrained bulk crystals in HSE06, plus any spin–orbit shift from r²SCAN in VASP, lined up by the atoms' potentials in each slab's middle, and followed to the interface along any field there.", "check_against_measurements": {"summary": "The barriers were compared with published measurements on 249 pairs, whatever face was measured and with a pair's two barriers related by its measured gap, and were 0.45 eV off for electrons and 0.53 for holes (root mean square), with the largest misses on wide gaps. Their differences between two substrates under one metal beat predicting none, though for electrons only narrowly without the gaps of over 5 eV, but those between two metals on one substrate didn't: they were 0.44 eV off against 0.38, though 70% of those measured at 0.2 eV or more had the right sign. The works were compared with those of 62 pairs, mostly from liquid drops on ceramics or glass and then raised by 28% (the median by which the solid metals' calculated surface energies exceed their liquids' measured surface tensions), and were 0.76 J/m² too high on average, most of all on nitrides, SiC and diamond, and their differences were worse than predicting none (1.04 against 0.54 J/m²). The dipole is unchecked. Where two metals' barriers were calculated to differ by 0.65 eV or more, the measured difference was typically a third of that, so a ranking of metals is the calculation's, and may not hold in real contacts. The 25 electron barriers that were calculated at 0.6 eV or less, with 1.5 eV or more for holes, were 0.5 eV too low on average. About a fifth of the library was added after this comparison: most of its magnets, ordered alloys and semimetals, every crystal of over 24 atoms, and those with Pr, Nd or a noble gas. Eleven electron barriers with those metals, seven of them Cr's, were then 0.77 eV off, or 0.43 without Cr on BN, which was 2.2 eV too low. Three more were stopped unfinished.", "properties": {"electron barrier": {"bar": "missed, with an error in a change of substrate of 0.63 eV, against a bar of 0.40 and 1.31 for predicting no change", "least_change_taken_as_resolved": "0.65 eV"}, "hole barrier": {"bar": "missed, with an error in a change of substrate of 0.80 eV, against a bar of 0.40 and 1.71 for predicting no change", "least_change_taken_as_resolved": "0.8 eV"}}, "failed": {"a barrier's change between two metals on one substrate": "an error of 0.44 eV, against a bar of 0.40 and 0.38 for predicting no change", "work of separation": "an error in a change of 1.04 J/m², against a bar of 0.45 and 0.54 for predicting no change"}}, "known_limit": "Against measurements of liquid metals on crystals with a gap, this method's works of separation did worse than predicting no change. They are those of ideal, clean faces, and can be many times the measured ones, above all on diamond, SiC and nitrides. Our DFT code often warns that a k-mesh, which is shifted off Γ, lacks the crystal's symmetry. For 107 bulk crystals with that warning, the HSE06 gaps were within 0.1 eV of VASP's. Its effect on the slabs is untested.", "warnings": ["Nothing tests how far the two crystals would react in time, or whether this interface could be grown. Other faces, endings or oxygen contents can give very different values."], "caution": "Some of these results are doubtful; see the notes after them.", "substrate": {"formula": "Ca4As2O", "space_group": "I4/mmm", "lattice_lengths_A": [4.53, 4.53, 15.358], "face": "(001)", "cells_in_the_ending": 1, "outer_planes_before_relaxing": "Ca, As at 0.5 Å, Ca₂O at 2.6 Å", "on_the_relaxed_bare_face": "each element's outermost atom lies at a depth of 0.0 Å for Ca, 0.4 Å for As and 2.5 Å for O", "hse06_gap_eV": 1.86, "r2scan_rvv10_gap_without_spin_orbit_coupling_eV": 1.55, "spin_orbit_coupling_included": true, "bare_ionisation_energy_eV": 3.9, "bare_electron_affinity_eV": 2.04}, "film": {"formula": "Hf", "space_group": "P6_3/mmc", "lattice_lengths_A": [3.183, 3.183, 5.022], "face": "(10-10)", "cells_in_the_ending": 1, "outer_planes_before_relaxing": "Hf, Hf at 0.9 Å, Hf at 2.8 Å", "note": "The lattice lengths are the unstrained crystal's, and the bare levels the strained film's.", "bare_work_function_eV": 3.9}, "fit": "4 cells of Hf(10-10) on 3 of Ca₄As₂O(001), with [1-210] along [1-10], in 61.6 Å² and 103 atoms; the film is strained by +0.7% and −4.3% in the plane and +1.1% along its normal", "values": {"electron_barrier_eV": 0.01, "hole_barrier_eV": 1.85, "work_of_separation_J_per_m2": 1.5, "shortest_distance_across_A": 3.06, "interface_dipole_eV": 1.85}, "standard_errors": {"electron_barrier_eV": 0.2, "hole_barrier_eV": 0.2, "interface_dipole_eV": 0.2}, "definitions": {"electron_barrier_eV": "The substrate's conduction edge less the Fermi level.", "hole_barrier_eV": "The Fermi level less the substrate's valence edge.", "work_of_separation_J_per_m2": "The energy to part the interface into two relaxed slabs, with the film still strained.", "shortest_distance_across_A": "The shortest distance between an atom of the substrate and one of the film.", "interface_dipole_eV": "How far joining raises the film's levels against the substrate's, from where a common vacuum level puts them.", "standard_errors": "Rough allowances for tied endings, a field in a slab, charge in r²SCAN's bands or a semimetal's gap on the k-mesh. They aren't statistical, and leave out the method's own error."}, "search": ["the learned potential PET-MAD, with D3's dispersion, relaxed 32 placings, and has a work of separation of 1.75 J/m² for this one", "Ca₄As₂O ends, before relaxing and in one cell of its face, in Ca, As at 0.5 Å, Ca₂O at 2.6 Å", "Hf ends, before relaxing and in one cell of its face, in Hf, Hf at 0.9 Å, Hf at 2.8 Å"], "other_endings": [], "bonding": "shortest distance across 3.06 Å (Hf–As, the film's atom first); contacts within 1.17 times their covalent radii and 0.7 Å of both atoms' shortest: Hf–As 13.0 per nm² at 3.06–3.13 Å, Hf–Ca 16.2 per nm² at 3.07–3.70 Å", "structure": {"cell_A": [[4.53, 4.53, 0.0], [-9.061, 4.53, 0.0], [0.0, 0.0, 48.0]], "symbols": "Ca As Ca Ca O As Ca Ca As Ca Ca O As Ca Ca As Ca Ca O As Ca Ca As Ca Ca O As Ca Ca As Ca Ca O As Ca Ca As Ca Ca O As Ca Ca As Ca Ca O As Ca Ca As Ca Ca O As Ca Ca As Ca Ca O As Ca Hf Hf Hf Hf Hf Hf Hf Hf Hf Hf Hf Hf Hf Hf Hf Hf Hf Hf Hf Hf Hf Hf Hf Hf Hf Hf Hf Hf Hf Hf Hf Hf Hf Hf Hf Hf Hf Hf Hf Hf", "substrate_atoms": 63, "positions_from_the_learned_potential_A": [[-4.53, 4.53, 6.74], [-2.27, 6.79, 7.15], [-2.27, 4.53, 9.26], [-4.53, 6.8, 9.26], [-4.53, 4.53, 9.22], [-2.27, 6.8, 11.36], [-4.53, 4.53, 11.89], [-2.27, 6.8, 14.31], [-4.53, 4.53, 14.84], [-4.53, 6.8, 16.94], [-2.27, 4.53, 16.94], [-2.27, 6.8, 16.94], [-4.53, 4.53, 19.04], [-2.27, 6.8, 19.57], [-4.53, 4.53, 21.99], [-2.27, 6.8, 22.52], [-2.25, 4.52, 24.49], [-4.55, 6.82, 24.49], [-4.53, 4.53, 24.55], [-2.26, 6.8, 26.63], [-4.52, 4.52, 26.87], [0.0, 0.0, 6.74], [2.26, 2.26, 7.15], [-6.8, 4.53, 9.26], [-0.0, 2.27, 9.26], [-4.53, 9.06, 9.22], [2.27, 2.27, 11.36], [0.0, 0.0, 11.89], [2.27, 2.27, 14.31], [0.0, 0.0, 14.84], [0.0, 2.27, 16.94], [-6.8, 4.53, 16.94], [2.27, 2.27, 16.94], [4.53, 4.53, 19.04], [2.27, 2.27, 19.57], [0.0, 0.0, 21.99], [2.27, 2.27, 22.52], [-6.81, 4.55, 24.49], [-0.0, 2.27, 24.72], [-4.52, 9.04, 24.61], [2.12, 2.41, 26.94], [-4.26, 8.79, 27.12], [0.0, 4.53, 6.74], [-2.27, 2.26, 7.15], [2.26, 4.53, 9.26], [-0.0, 6.8, 9.26], [-0.0, 4.53, 9.22], [-2.27, 2.27, 11.36], [0.0, 4.53, 11.89], [-2.27, 2.27, 14.31], [0.0, 4.53, 14.84], [-4.53, 2.27, 16.94], [2.27, 4.53, 16.94], [-2.27, 2.27, 16.94], [-0.0, 4.53, 19.04], [-2.27, 2.27, 19.57], [0.0, 4.53, 21.99], [-2.27, 2.27, 22.52], [2.26, 4.53, 24.72], [0.02, 6.78, 24.49], [-0.02, 4.54, 24.6], [-2.13, 2.14, 26.94], [-0.27, 4.8, 27.12], [-0.58, 5.1, 41.26], [-5.67, 3.4, 40.28], [0.56, 6.23, 38.51], [-4.54, 4.54, 37.51], [-0.57, 5.1, 35.69], [-5.67, 3.4, 34.75], [0.56, 6.22, 32.93], [-4.53, 4.54, 31.88], [-0.51, 5.05, 30.33], [-5.84, 3.23, 29.28], [-6.24, 6.23, 41.26], [2.26, 4.53, 40.28], [-5.1, 7.37, 38.51], [-1.14, 1.14, 37.51], [-6.23, 6.23, 35.69], [2.26, 4.54, 34.75], [-5.09, 7.39, 32.93], [-1.26, 1.27, 31.83], [-6.15, 6.15, 29.73], [2.26, 4.54, 29.14], [-2.84, 2.83, 41.26], [-3.41, 5.66, 40.28], [-1.71, 3.97, 38.51], [-2.27, 6.8, 37.51], [-2.84, 2.84, 35.69], [-3.4, 5.67, 34.75], [-1.68, 3.98, 32.93], [-2.27, 6.8, 32.08], [-2.92, 2.92, 29.73], [-3.23, 5.84, 29.29], [-3.97, 8.5, 41.26], [-0.01, 2.26, 40.28], [-7.37, 5.1, 38.51], [1.13, 3.4, 37.51], [-3.97, 8.5, 35.69], [-0.0, 2.27, 34.75], [-7.39, 5.1, 32.93], [1.26, 3.28, 31.82], [-4.02, 8.56, 30.33], [-0.0, 2.27, 29.14]], "relaxed_positions_A": [[-4.53, 4.53, 6.74], [-2.27, 6.79, 7.15], [-2.27, 4.53, 9.26], [-4.53, 6.8, 9.26], [-4.53, 4.53, 9.22], [-2.27, 6.8, 11.36], [-4.53, 4.53, 11.89], [-2.27, 6.8, 14.31], [-4.53, 4.53, 14.84], [-4.53, 6.8, 16.94], [-2.27, 4.53, 16.94], [-2.27, 6.8, 16.94], [-4.53, 4.53, 19.04], [-2.27, 6.8, 19.57], [-4.53, 4.53, 21.99], [-2.27, 6.8, 22.52], [-2.24, 4.51, 24.5], [-4.55, 6.82, 24.5], [-4.53, 4.53, 24.5], [-2.27, 6.8, 26.6], [-4.52, 4.53, 26.87], [0.0, 0.0, 6.74], [2.26, 2.26, 7.15], [-6.8, 4.53, 9.26], [-0.0, 2.27, 9.26], [-4.53, 9.06, 9.22], [2.27, 2.27, 11.36], [0.0, 0.0, 11.89], [2.27, 2.27, 14.31], [0.0, 0.0, 14.84], [0.0, 2.27, 16.94], [-6.8, 4.53, 16.94], [2.27, 2.27, 16.94], [4.53, 4.53, 19.04], [2.27, 2.27, 19.57], [0.0, 0.0, 21.99], [2.27, 2.27, 22.52], [-6.82, 4.55, 24.5], [0.0, 2.27, 24.77], [-4.52, 9.05, 24.54], [2.16, 2.37, 26.94], [-4.23, 8.77, 27.19], [0.0, 4.53, 6.74], [-2.27, 2.26, 7.15], [2.26, 4.53, 9.26], [-0.0, 6.8, 9.26], [-0.0, 4.53, 9.22], [-2.27, 2.27, 11.36], [0.0, 4.53, 11.89], [-2.27, 2.27, 14.31], [0.0, 4.53, 14.84], [-4.53, 2.27, 16.94], [2.27, 4.53, 16.94], [-2.27, 2.27, 16.94], [0.0, 4.53, 19.04], [-2.27, 2.27, 19.57], [0.0, 4.53, 21.99], [-2.27, 2.27, 22.52], [2.27, 4.53, 24.77], [0.02, 6.78, 24.5], [-0.01, 4.54, 24.54], [-2.16, 2.16, 26.94], [-0.3, 4.83, 27.19], [-0.57, 5.1, 41.31], [-5.67, 3.4, 40.34], [0.56, 6.24, 38.56], [-4.53, 4.54, 37.56], [-0.57, 5.1, 35.75], [-5.66, 3.4, 34.8], [0.57, 6.2, 32.96], [-4.53, 4.54, 32.02], [-0.53, 5.06, 30.34], [-5.83, 3.24, 29.33], [-6.24, 6.23, 41.31], [2.26, 4.53, 40.34], [-5.1, 7.37, 38.56], [-1.14, 1.14, 37.56], [-6.23, 6.23, 35.75], [2.26, 4.54, 34.8], [-5.1, 7.4, 32.96], [-1.25, 1.25, 31.87], [-6.13, 6.13, 29.8], [2.26, 4.54, 29.19], [-2.84, 2.83, 41.31], [-3.4, 5.66, 40.34], [-1.7, 3.97, 38.56], [-2.27, 6.8, 37.56], [-2.83, 2.84, 35.75], [-3.4, 5.67, 34.8], [-1.67, 3.97, 32.96], [-2.27, 6.8, 32.12], [-2.94, 2.93, 29.8], [-3.24, 5.83, 29.33], [-3.97, 8.5, 41.31], [-0.01, 2.26, 40.34], [-7.37, 5.1, 38.56], [1.13, 3.41, 37.56], [-3.97, 8.5, 35.75], [-0.0, 2.27, 34.8], [-7.39, 5.11, 32.96], [1.25, 3.29, 31.86], [-4.01, 8.54, 30.34], [-0.0, 2.27, 29.2]], "largest_force_eV_per_A": 0.036}, "notes_on_the_results": {"warnings": ["The Fermi level has reached r²SCAN's own conduction band, whose carriers hold it back, so the barriers are less sure. The edges are read just behind the relaxed atoms."]}, "run_times": ["structure search with the learned potential PET-MAD and D3 (103 atoms): 137 s on 16 vCPUs (Intel Xeon).", "r²SCAN+rVV10 potentials and edges of a bulk crystal in our DFT code (7 atoms): 5 s on 16 vCPUs (AMD EPYC).", "HSE06 band edges of a bulk crystal in our DFT code (7 atoms): 9 s on 16 vCPUs (AMD EPYC).", "r²SCAN+rVV10 relaxation of a slab in our DFT code, 3 runs (40 to 103 atoms): 85 to 404 s each on 16 vCPUs (AMD EPYC, Intel Xeon).", "r²SCAN+rVV10 single point of a slab in our DFT code, 3 runs (40 to 103 atoms): 100 to 724 s each on 16 vCPUs (AMD EPYC, Intel Xeon)."]}